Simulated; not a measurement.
{"material": "P2₁/c Pd₇Se₂(001) on P6₃/mmc WSe₂(0001)", "family": "metals on semiconductors and insulators", "design": {"substrate": "WSe2", "film": "Pd7Se2", "fit": 1}, "method": "One abrupt interface between two stoichiometric slabs in vacuum, at 0 K, with the film strained to the substrate. Indices are on the axes of each space group's standard setting. Each crystal was relaxed beforehand in r²SCAN+rVV10 in VASP. The learned potential PET-MAD ranked its faces and endings, and with D3 chose the arrangement, and but for magnetic metals and some other magnets set the film's thinning and inner displacements and each slab's far face, which DFT holds as they are. r²SCAN+rVV10 in our DFT code (PAW, 480 eV, dipole correction) relaxed up to 6 Å on each side of the interface, and the same atoms of each slab alone, for up to three pairs of endings. The values are those of the pair with the highest work of separation less the cost of its two cuts, which is the potential's less what the bare slabs gain in DFT. Band edges are those of the unstrained bulk crystals in HSE06, plus any spin–orbit shift from r²SCAN in VASP, lined up by the atoms' potentials in each slab's middle, and followed to the interface along any field there.", "check_against_measurements": {"summary": "The barriers were compared with published measurements on 249 pairs, whatever face was measured and with a pair's two barriers related by its measured gap, and were 0.45 eV off for electrons and 0.53 for holes (root mean square), with the largest misses on wide gaps. Their differences between two substrates under one metal beat predicting none, though for electrons only narrowly without the gaps of over 5 eV, but those between two metals on one substrate didn't: they were 0.44 eV off against 0.38, though 70% of those measured at 0.2 eV or more had the right sign. The works were compared with those of 62 pairs, mostly from liquid drops on ceramics or glass and then raised by 28% (the median by which the solid metals' calculated surface energies exceed their liquids' measured surface tensions), and were 0.76 J/m² too high on average, most of all on nitrides, SiC and diamond, and their differences were worse than predicting none (1.04 against 0.54 J/m²). The dipole is unchecked. Where two metals' barriers were calculated to differ by 0.65 eV or more, the measured difference was typically a third of that, so a ranking of metals is the calculation's, and may not hold in real contacts. The 25 electron barriers that were calculated at 0.6 eV or less, with 1.5 eV or more for holes, were 0.5 eV too low on average. About a fifth of the library was added after this comparison: most of its magnets, ordered alloys and semimetals, every crystal of over 24 atoms, and those with Pr, Nd or a noble gas. Eleven electron barriers with those metals, seven of them Cr's, were then 0.77 eV off, or 0.43 without Cr on BN, which was 2.2 eV too low. Three more were stopped unfinished.", "properties": {"electron barrier": {"bar": "missed, with an error in a change of substrate of 0.63 eV, against a bar of 0.40 and 1.31 for predicting no change", "least_change_taken_as_resolved": "0.65 eV"}, "hole barrier": {"bar": "missed, with an error in a change of substrate of 0.80 eV, against a bar of 0.40 and 1.71 for predicting no change", "least_change_taken_as_resolved": "0.8 eV"}}, "failed": {"a barrier's change between two metals on one substrate": "an error of 0.44 eV, against a bar of 0.40 and 0.38 for predicting no change", "work of separation": "an error in a change of 1.04 J/m², against a bar of 0.45 and 0.54 for predicting no change"}}, "known_limit": "Against measurements of liquid metals on crystals with a gap, this method's works of separation did worse than predicting no change. They are those of ideal, clean faces, and can be many times the measured ones, above all on diamond, SiC and nitrides.", "warnings": ["Nothing tests whether the two crystals would react, or whether this interface could be grown. Other faces, endings or oxygen contents can give very different values."], "substrate": {"formula": "WSe2", "space_group": "P6_3/mmc", "lattice_lengths_A": [3.299, 3.299, 13.083], "face": "(0001)", "cells_in_the_ending": 1, "outer_planes_before_relaxing": "Se, W at 1.7 Å", "hse06_gap_eV": 1.42, "r2scan_rvv10_gap_without_spin_orbit_coupling_eV": 1.12, "spin_orbit_coupling_included": true, "bare_ionisation_energy_eV": 5.12, "bare_electron_affinity_eV": 3.7}, "film": {"formula": "Pd7Se2", "space_group": "P2_1/c", "lattice_lengths_A": [5.568, 5.364, 9.458], "face": "(001)", "cells_in_the_ending": 1, "outer_planes_before_relaxing": "Pd, Pd at 0.7 Å, PdSe at 1.3 Å, Pd at 2.0 Å", "note": "The lattice lengths are the unstrained crystal's, and the bare levels the strained film's.", "bare_work_function_eV": 4.73}, "fit": "3 cells of Pd₇Se₂(001) on 10 of WSe₂(0001), with [100] along [1-100], in 94.3 Å² and 201 atoms; the film is strained by +2.6% and +2.5% in the plane and −3.3% along its normal", "values": {"electron_barrier_eV": 0.77, "hole_barrier_eV": 0.64, "work_of_separation_J_per_m2": 0.82, "shortest_distance_across_A": 2.43, "interface_dipole_eV": 0.25}, "standard_errors": {}, "definitions": {"electron_barrier_eV": "The substrate's conduction edge less the Fermi level.", "hole_barrier_eV": "The Fermi level less the substrate's valence edge.", "work_of_separation_J_per_m2": "The energy to part the interface into two relaxed slabs, with the film still strained.", "shortest_distance_across_A": "The shortest distance between an atom of the substrate and one of the film.", "interface_dipole_eV": "How far joining raises the film's levels against the substrate's, from where a common vacuum level puts them."}, "search": ["the learned potential PET-MAD, with D3's dispersion, relaxed 32 placings of 2 pairs of endings, and has a work of separation of 1.00 J/m² for this one", "WSe₂ ends, before relaxing and in one cell of its face, in Se, W at 1.7 Å", "Pd₇Se₂ ends, before relaxing and in one cell of its face, in Pd, Pd at 0.7 Å, PdSe at 1.3 Å, Pd at 2.0 Å"], "other_endings": ["in the same DFT with Pd₇Se₂ ending in Pd, PdSe at 0.6 Å, Pd at 1.3 Å, Pd at 2.1 Å, which ranks 0.32 J/m² behind: electron barrier 0.79 eV, hole barrier 0.62 eV, dipole +0.87 eV and work of separation 0.50 J/m² (its joined cell's furthest atom, of Se, moved 0.56 Å; less sure, for a rearranged bare slab)"], "bonding": "shortest distance across 2.43 Å (Pd–Se, the film's atom first); contacts within 1.17 times their covalent radii and 0.7 Å of both atoms' shortest: Pd–Se 8.5 per nm² at 2.43–2.78 Å", "structure": {"cell_A": [[0.0, 5.715, 0.0], [-16.497, 0.0, 0.0], [0.0, 0.0, 51.84]], "symbols": "Se W Se Se W Se Se W Se Se W Se Se W Se Se W Se Se W Se Se W Se Se W Se Se W Se Se W Se Se W Se Se W Se Se W Se Se W Se Se W Se Se W Se Se W Se Se W Se Se W Se Se W Se Se W Se Se W Se Se W Se Se W Se Se W Se Se W Se Se W Se Se W Se Se W Se Se W Se Se W Se Se W Se Se W Se Se W Se Se W Se Se W Se Se W Se Se W Se Se W Se Pd Se Pd Pd Pd Pd Se Pd Pd Pd Se Pd Pd Pd Pd Se Pd Pd Pd Se Pd Pd Pd Pd Se Pd Pd Pd Se Pd Pd Pd Pd Se Pd Pd Pd Se Pd Pd Pd Pd Se Pd Pd Pd Se Pd Pd Pd Pd Se Pd Pd Pd Se Pd Pd Pd Pd Se Pd Pd Pd Se Pd Pd Pd Pd Se Pd Pd Pd Se Pd Pd Pd Pd Se Pd Pd", "substrate_atoms": 120, "positions_from_the_learned_potential_A": [[-11.54, 0.95, 6.78], [-13.19, 1.9, 8.44], [-11.54, 0.95, 10.1], [-13.2, 1.9, 13.42], [-11.55, 0.95, 15.09], [-13.2, 1.9, 16.75], [-11.55, 0.95, 19.96], [-13.2, 1.9, 21.63], [-11.55, 0.95, 23.29], [-13.21, 1.88, 26.58], [-11.54, 0.93, 28.24], [-13.2, 1.86, 29.88], [-13.19, 3.8, 6.78], [-14.84, 4.76, 8.44], [-13.19, 3.8, 10.1], [-14.85, 4.76, 13.42], [-13.2, 3.81, 15.09], [-14.85, 4.76, 16.75], [-13.2, 3.81, 19.96], [-14.85, 4.76, 21.63], [-13.2, 3.81, 23.29], [-14.87, 4.73, 26.59], [-13.2, 3.79, 28.24], [-14.85, 4.75, 29.88], [-8.24, 0.95, 6.78], [-9.89, 1.9, 8.44], [-8.24, 0.95, 10.1], [-9.9, 1.9, 13.42], [-8.25, 0.95, 15.09], [-9.9, 1.9, 16.75], [-8.25, 0.95, 19.96], [-9.9, 1.9, 21.63], [-8.25, 0.95, 23.29], [-9.9, 1.89, 26.57], [-8.27, 0.95, 28.25], [-9.92, 1.9, 29.93], [-9.89, 3.8, 6.78], [-11.54, 4.76, 8.44], [-9.89, 3.8, 10.1], [-11.55, 4.76, 13.42], [-9.9, 3.81, 15.09], [-11.55, 4.76, 16.75], [-9.9, 3.81, 19.96], [-11.55, 4.76, 21.63], [-9.9, 3.81, 23.29], [-11.56, 4.74, 26.57], [-9.92, 3.78, 28.24], [-11.56, 4.74, 29.92], [-4.94, 0.95, 6.78], [-6.59, 1.9, 8.44], [-4.95, 0.95, 10.1], [-6.6, 1.9, 13.42], [-4.95, 0.95, 15.09], [-6.6, 1.9, 16.75], [-4.95, 0.95, 19.96], [-6.6, 1.9, 21.63], [-4.95, 0.95, 23.29], [-6.59, 1.88, 26.6], [-4.96, 0.92, 28.28], [-6.61, 1.87, 29.94], [-6.59, 3.8, 6.78], [-8.24, 4.76, 8.44], [-6.59, 3.8, 10.1], [-8.25, 4.76, 13.42], [-6.6, 3.81, 15.09], [-8.25, 4.76, 16.75], [-6.6, 3.81, 19.96], [-8.25, 4.76, 21.63], [-6.6, 3.81, 23.29], [-8.25, 4.74, 26.59], [-6.6, 3.78, 28.25], [-8.25, 4.74, 29.88], [-1.64, 0.95, 6.78], [-3.3, 1.9, 8.44], [-1.65, 0.95, 10.1], [-3.3, 1.9, 13.42], [-1.65, 0.95, 15.09], [-3.3, 1.9, 16.75], [-1.65, 0.95, 19.96], [-3.3, 1.9, 21.63], [-1.65, 0.95, 23.29], [-3.3, 1.88, 26.64], [-1.65, 0.94, 28.31], [-3.35, 1.88, 29.98], [-3.29, 3.8, 6.78], [-4.95, 4.76, 8.44], [-3.3, 3.8, 10.1], [-4.95, 4.76, 13.42], [-3.3, 3.81, 15.09], [-4.95, 4.76, 16.75], [-3.3, 3.81, 19.96], [-4.95, 4.76, 21.63], [-3.3, 3.81, 23.29], [-4.94, 4.74, 26.61], [-3.32, 3.79, 28.3], [-4.98, 4.74, 29.94], [-14.84, 0.95, 6.78], [-16.49, 1.9, 8.44], [-14.84, 0.95, 10.1], [-0.0, 1.9, 13.42], [-14.85, 0.95, 15.09], [-0.0, 1.9, 16.75], [-14.85, 0.95, 19.96], [-0.0, 1.9, 21.63], [-14.85, 0.95, 23.29], [-0.03, 1.87, 26.6], [-14.86, 0.93, 28.24], [-16.45, 1.89, 29.98], [-16.49, 3.8, 6.78], [-1.65, 4.76, 8.44], [-16.49, 3.8, 10.1], [-1.65, 4.76, 13.42], [-0.0, 3.81, 15.09], [-1.65, 4.76, 16.75], [-0.0, 3.81, 19.96], [-1.65, 4.76, 21.63], [-0.0, 3.81, 23.29], [-1.67, 4.75, 26.64], [-16.5, 3.77, 28.27], [-1.64, 4.71, 29.95], [-7.83, 4.05, 43.83], [-6.79, 2.16, 45.06], [-5.07, 3.2, 43.7], [-3.12, 1.14, 43.87], [-5.92, 0.38, 43.54], [-7.04, 2.43, 41.91], [-4.09, 5.0, 42.36], [-4.26, 1.67, 41.46], [-2.04, 5.41, 41.06], [-5.21, 4.02, 40.33], [-6.17, 1.59, 39.82], [-2.69, 3.06, 39.59], [-4.06, 0.46, 39.05], [-6.81, 5.43, 38.24], [-5.44, 2.83, 37.7], [-3.41, 4.31, 37.47], [-2.59, 1.87, 37.01], [-4.87, 0.23, 36.38], [-7.14, 4.27, 35.7], [-6.32, 1.85, 35.22], [-4.3, 3.35, 35.05], [-2.91, 0.62, 34.51], [-5.61, 5.68, 33.66], [-6.86, 3.1, 33.14], [-3.57, 4.57, 32.91], [-4.3, 2.22, 32.52], [-1.99, 0.67, 31.91], [-13.33, 4.05, 43.83], [-12.29, 2.16, 45.06], [-10.56, 3.2, 43.7], [-8.62, 1.14, 43.87], [-11.42, 0.38, 43.54], [-12.54, 2.43, 41.91], [-9.59, 5.0, 42.36], [-9.75, 1.67, 41.46], [-7.54, 5.41, 41.06], [-10.71, 4.02, 40.33], [-11.66, 1.59, 39.82], [-8.19, 3.06, 39.59], [-9.56, 0.46, 39.05], [-12.31, 5.43, 38.24], [-10.94, 2.83, 37.7], [-8.91, 4.31, 37.47], [-8.08, 1.88, 37.03], [-10.38, 0.24, 36.37], [-12.61, 4.24, 35.73], [-11.88, 1.79, 35.16], [-9.85, 3.28, 35.06], [-8.42, 0.74, 34.51], [-11.07, 5.67, 33.64], [-12.34, 3.18, 33.14], [-8.97, 4.49, 33.07], [-9.84, 2.22, 32.45], [-7.6, 0.57, 31.93], [-2.34, 4.05, 43.83], [-1.29, 2.16, 45.06], [-16.06, 3.2, 43.7], [-14.12, 1.14, 43.87], [-0.42, 0.38, 43.54], [-1.55, 2.43, 41.91], [-15.09, 5.0, 42.36], [-15.25, 1.67, 41.46], [-13.04, 5.41, 41.06], [-16.21, 4.02, 40.33], [-0.67, 1.59, 39.82], [-13.69, 3.06, 39.59], [-15.06, 0.46, 39.05], [-1.31, 5.43, 38.24], [-16.44, 2.83, 37.7], [-14.4, 4.31, 37.47], [-13.58, 1.87, 37.03], [-15.89, 0.23, 36.4], [-1.61, 4.25, 35.76], [-0.84, 1.79, 35.18], [-15.3, 3.27, 35.08], [-13.98, 0.63, 34.56], [-0.11, 5.56, 33.67], [-1.57, 3.14, 33.22], [-14.49, 4.43, 33.01], [-15.59, 2.2, 32.5], [-13.19, 0.78, 32.07]], "relaxed_positions_A": [[-11.54, 0.95, 6.78], [-13.19, 1.9, 8.44], [-11.54, 0.95, 10.1], [-13.2, 1.9, 13.42], [-11.55, 0.95, 15.09], [-13.2, 1.9, 16.75], [-11.55, 0.95, 19.96], [-13.2, 1.9, 21.63], [-11.55, 0.95, 23.29], [-13.21, 1.89, 26.54], [-11.54, 0.93, 28.19], [-13.19, 1.88, 29.85], [-13.19, 3.8, 6.78], [-14.84, 4.76, 8.44], [-13.19, 3.8, 10.1], [-14.85, 4.76, 13.42], [-13.2, 3.81, 15.09], [-14.85, 4.76, 16.75], [-13.2, 3.81, 19.96], [-14.85, 4.76, 21.63], [-13.2, 3.81, 23.29], [-14.87, 4.74, 26.55], [-13.19, 3.81, 28.2], [-14.84, 4.76, 29.85], [-8.24, 0.95, 6.78], [-9.89, 1.9, 8.44], [-8.24, 0.95, 10.1], [-9.9, 1.9, 13.42], [-8.25, 0.95, 15.09], [-9.9, 1.9, 16.75], [-8.25, 0.95, 19.96], [-9.9, 1.9, 21.63], [-8.25, 0.95, 23.29], [-9.91, 1.9, 26.53], [-8.27, 0.96, 28.2], [-9.93, 1.9, 29.89], [-9.89, 3.8, 6.78], [-11.54, 4.76, 8.44], [-9.89, 3.8, 10.1], [-11.55, 4.76, 13.42], [-9.9, 3.81, 15.09], [-11.55, 4.76, 16.75], [-9.9, 3.81, 19.96], [-11.55, 4.76, 21.63], [-9.9, 3.81, 23.29], [-11.56, 4.75, 26.52], [-9.93, 3.79, 28.2], [-11.56, 4.75, 29.89], [-4.94, 0.95, 6.78], [-6.59, 1.9, 8.44], [-4.95, 0.95, 10.1], [-6.6, 1.9, 13.42], [-4.95, 0.95, 15.09], [-6.6, 1.9, 16.75], [-4.95, 0.95, 19.96], [-6.6, 1.9, 21.63], [-4.95, 0.95, 23.29], [-6.59, 1.89, 26.55], [-4.97, 0.93, 28.24], [-6.62, 1.89, 29.91], [-6.59, 3.8, 6.78], [-8.24, 4.76, 8.44], [-6.59, 3.8, 10.1], [-8.25, 4.76, 13.42], [-6.6, 3.81, 15.09], [-8.25, 4.76, 16.75], [-6.6, 3.81, 19.96], [-8.25, 4.76, 21.63], [-6.6, 3.81, 23.29], [-8.25, 4.75, 26.55], [-6.59, 3.8, 28.21], [-8.25, 4.75, 29.84], [-1.64, 0.95, 6.78], [-3.3, 1.9, 8.44], [-1.65, 0.95, 10.1], [-3.3, 1.9, 13.42], [-1.65, 0.95, 15.09], [-3.3, 1.9, 16.75], [-1.65, 0.95, 19.96], [-3.3, 1.9, 21.63], [-1.65, 0.95, 23.29], [-3.3, 1.89, 26.61], [-1.65, 0.95, 28.28], [-3.36, 1.9, 29.96], [-3.29, 3.8, 6.78], [-4.95, 4.76, 8.44], [-3.3, 3.8, 10.1], [-4.95, 4.76, 13.42], [-3.3, 3.81, 15.09], [-4.95, 4.76, 16.75], [-3.3, 3.81, 19.96], [-4.95, 4.76, 21.63], [-3.3, 3.81, 23.29], [-4.94, 4.75, 26.56], [-3.32, 3.8, 28.27], [-4.99, 4.75, 29.9], [-14.84, 0.95, 6.78], [-16.49, 1.9, 8.44], [-14.84, 0.95, 10.1], [0.0, 1.9, 13.42], [-14.85, 0.95, 15.09], [0.0, 1.9, 16.75], [-14.85, 0.95, 19.96], [0.0, 1.9, 21.63], [-14.85, 0.95, 23.29], [-0.03, 1.89, 26.57], [-14.87, 0.94, 28.21], [-16.45, 1.9, 29.97], [-16.49, 3.8, 6.78], [-1.65, 4.76, 8.44], [-16.49, 3.8, 10.1], [-1.65, 4.76, 13.42], [0.0, 3.81, 15.09], [-1.65, 4.76, 16.75], [0.0, 3.81, 19.96], [-1.65, 4.76, 21.63], [0.0, 3.81, 23.29], [-1.66, 4.76, 26.61], [-16.5, 3.78, 28.24], [-1.64, 4.72, 29.93], [-7.76, 4.03, 43.84], [-6.72, 2.14, 45.07], [-4.99, 3.19, 43.71], [-3.05, 1.12, 43.88], [-5.84, 0.36, 43.55], [-6.97, 2.41, 41.92], [-4.02, 4.98, 42.37], [-4.18, 1.65, 41.47], [-1.97, 5.4, 41.07], [-5.14, 4.0, 40.34], [-6.09, 1.57, 39.83], [-2.62, 3.05, 39.6], [-3.98, 0.44, 39.06], [-6.73, 5.41, 38.25], [-5.36, 2.81, 37.71], [-3.33, 4.29, 37.47], [-2.52, 1.85, 37.0], [-4.81, 0.2, 36.39], [-7.12, 4.28, 35.72], [-6.28, 1.81, 35.27], [-4.29, 3.34, 35.04], [-2.91, 0.61, 34.48], [-5.64, 5.66, 33.68], [-6.98, 3.06, 33.23], [-3.6, 4.57, 32.9], [-4.36, 2.2, 32.53], [-1.99, 0.72, 31.89], [-13.26, 4.03, 43.84], [-12.22, 2.14, 45.07], [-10.49, 3.19, 43.71], [-8.55, 1.12, 43.88], [-11.34, 0.36, 43.55], [-12.47, 2.41, 41.92], [-9.52, 4.98, 42.37], [-9.68, 1.65, 41.47], [-7.47, 5.4, 41.07], [-10.64, 4.0, 40.34], [-11.59, 1.57, 39.83], [-8.12, 3.05, 39.6], [-9.48, 0.44, 39.06], [-12.23, 5.41, 38.25], [-10.86, 2.81, 37.71], [-8.83, 4.29, 37.47], [-8.04, 1.85, 37.04], [-10.32, 0.21, 36.37], [-12.56, 4.24, 35.74], [-11.83, 1.76, 35.21], [-9.81, 3.28, 35.0], [-8.4, 0.72, 34.5], [-11.11, 5.7, 33.61], [-12.36, 3.17, 33.21], [-9.0, 4.55, 33.02], [-9.84, 2.22, 32.43], [-7.57, 0.59, 31.89], [-2.26, 4.03, 43.84], [-1.22, 2.14, 45.07], [-15.99, 3.19, 43.71], [-14.05, 1.12, 43.88], [-0.34, 0.36, 43.55], [-1.47, 2.41, 41.92], [-15.01, 4.98, 42.37], [-15.18, 1.65, 41.47], [-12.96, 5.4, 41.07], [-16.13, 4.0, 40.34], [-0.59, 1.57, 39.83], [-13.62, 3.05, 39.6], [-14.98, 0.44, 39.06], [-1.24, 5.41, 38.25], [-16.36, 2.81, 37.71], [-14.33, 4.29, 37.47], [-13.53, 1.85, 37.05], [-15.83, 0.21, 36.4], [-1.56, 4.27, 35.77], [-0.81, 1.73, 35.18], [-15.31, 3.25, 35.04], [-13.94, 0.61, 34.57], [-0.09, 5.57, 33.65], [-1.64, 3.14, 33.3], [-14.46, 4.44, 33.0], [-15.67, 2.25, 32.47], [-13.25, 0.83, 32.05]], "largest_force_eV_per_A": 0.026}, "run_times": ["structure search with the learned potential PET-MAD and D3 (201 atoms): 309 s on 16 vCPUs (AMD EPYC).", "r²SCAN+rVV10 potentials and edges of a bulk crystal in our DFT code (6 atoms): 6 s on 16 vCPUs (AMD EPYC).", "HSE06 band edges of a bulk crystal in our DFT code (6 atoms): 15 s on 16 vCPUs (AMD EPYC).", "r²SCAN+rVV10 relaxation of a slab in our DFT code, 5 runs (81 to 201 atoms): 143 to 1,416 s each on 16 vCPUs (AMD EPYC, Intel Xeon).", "r²SCAN+rVV10 single point of a slab in our DFT code, 2 runs (201 atoms): 253 to 273 s each on 60 vCPUs (AMD EPYC, Intel Xeon).", "r²SCAN+rVV10 single point of a slab in our DFT code, 3 runs (81 to 120 atoms): 93 to 215 s each on 16 vCPUs (AMD EPYC)."]}